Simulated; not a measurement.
{"formula": "Mg2Rh5B4", "space_group": "Fmmm", "property": "Bader charges", "method": {"name": "r²SCAN, with Bader's analysis of the density", "program": "our DFT code", "known_error": "In our tests on over 100 crystals, our DFT code's and VASP's mean charges of an element differed by 0.01 e in the median, and by about 0.3 e at most, in perchlorates, where our DFT code's match a calculation with all the electrons."}, "notes": ["Sites are numbered by element in the order of the structure's list, and are given only where an element's atoms differ by 0.05 e or more.", "A Bader charge is not an oxidation state: in a salt it's usually smaller, and in an alloy it also counts how the atoms share the space.", "Our own script averages the atoms' charges, and gives any maximum of the density on a bond between two like atoms of a non-metal or metalloid to those atoms.", "Electrons between the atoms, as in an electride, count as an atom's unless the density has a maximum there."], "structure": {"cell": {"a": 5.395, "b": 9.391, "c": 11.132}, "sites": [["Mg", "8i", 0, 0, 0.3641], ["Rh", "4a", 0, 0, 0], ["Rh", "8e", 0.25, 0.25, 0], ["Rh", "8f", 0.25, 0.25, 0.25], ["B", "16m", 0, 0.1554, 0.1338]], "relaxed_in": "r²SCAN", "starting_structure": "a guess, made by putting other elements into another crystal's structure, and relaxing or resizing it with learned potentials"}, "values": {"mean_charges_e": {"Mg": 1.66, "Rh": -0.64, "B": -0.03}, "charges_of_unlike_sites_e": {"Rh1": -0.77, "Rh2": -0.45, "Rh3": -0.76}, "mean_basin_volumes_Å3": {"Mg": 6.4, "Rh": 18.5, "B": 9.0}}, "ground_state": {"method": "r²SCAN", "program": "our DFT code", "energy_above_hull_meV_per_atom": 62, "magnetic_order": "none"}, "run_times": {"this_property": ["Our DFT code, r²SCAN single point with Bader charges (11 atoms, 9×9×9 k-mesh): 14 s on 16 vCPUs (AMD EPYC)."]}}